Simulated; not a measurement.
{"reaction": "NbBr5 + AlCl3 → NbBr4Cl + AlBrCl2", "what": "Exchange of ligands in the gas: Br on Nb changes places with Cl on the Al of AlCl3.", "about": "One reaction of two uncharged molecules in the gas. The first is a precursor for atomic layer or chemical vapour deposition, a fragment of one or the product of its earlier exchanges, and the other a co-reactant, etchant, by-product or radical that it may meet. Such reactions run where doses overlap, and are only analogues of those on a surface. The reaction was listed by rule, so the same pair may react faster in another way, and its molecules may never have been made. Each is taken as a monomer, though some, such as BH3 and many of Al's, dimerise. Formulas show which atoms are joined, and no multiple bonds.", "method": {"program": "PySCF 2.15.1, in Gaussian basis sets with density fitting. Elements beyond Kr have scalar-relativistic core potentials, and lighter ones no relativity.", "search": "The learned potential OrbMol-v2 searched each molecule's shapes, conformers and spins. It sought the path from random guesses with the bonds half made, and by drawing the free molecules together, and followed each saddle down on both sides. Isomers of one complex are taken to interconvert freely.", "structures": "The lowest few forms of each molecule and the lowest path's saddles were relaxed in ωB97X-D3(BJ), in def2-TZVP with def2-SVP on C and H. So were that path's intermediates, and the reactants' complex and the deepest one where the potential binds them by over 34 kJ/mol, in one whole spin. That functional also gave the harmonic vibrations (by finite differences), the dipoles, the Mayer bond orders and the Hirshfeld charges, whose free atoms are spherical, spin-restricted Hartree–Fock ones.", "energies": "Single points on those structures in def2-TZVPD, with no counterpoise correction. ωB97M-V is the main method, and each molecule has the spin that is lowest in it. Open shells are unrestricted, and so is a singlet saddle, pair's complex or molecule with a partly filled d shell, where ωB97X-D3(BJ) finds that lower. Those states were tested for stability only in that functional, from which the others start. The d⁰ molecules of Cr, Ru and Os were tested too, unless a doubt says otherwise, but are taken as open shells only where all four functionals prefer that by 8 kJ/mol or more, since exact exchange favours it. Other singlet molecules are restricted and untested. r²SCAN has no exact exchange, and usually puts barriers too low. Spin–orbit coupling is left out, but for the levels of free O, OH and halogen atoms, which are from separate first-order PBE0 runs in our DFT code.", "CCSD(T)": "On restricted Hartree–Fock orbitals with a frozen core, in def2-TZVPP, plus MP2's change on going to def2-QZVPP. It isn't extrapolated to a complete basis. Transition metals' outer s and p shells, and the d shells of Ga to Br and In to I, are correlated in these valence bases with no counterpoise correction, which overbinds their saddles and complexes (by up to 26 kJ/mol, or 39%, in a few tests in MP2).", "thermal_terms": "Ideal gases at 1 bar, of rigid rotors with unscaled harmonic vibrations, each in one conformer. The entropy of modes under about 100 cm⁻¹ is damped by Grimme's formula. All the methods share these terms.", "rates": "Transition-state theory from the free reactants over each saddle, with Eckart's tunnelling. That is in series with their meeting, as hard spheres 5 Å across, and with the products' parting, by detailed balance with such a meeting (or for a single product, with its falling apart at kT/h). They're forward rates, in the limit of high pressure, with any complex in a steady state. An error of 10 kJ/mol changes one eightfold at 300 °C. The shared entropies' error can be tenfold too, and isn't in the spread."}, "known_errors": ["Against measurements on small molecules, ωB97M-V missed three of our five marks. Its reaction enthalpies are off by 7 kJ/mol on average (8%) in 27 cases with no transition metal, which passed, and by 20 (24%) in 14 with one, which missed. Its 16 rates of abstraction are off threefold on average, which passed. Its 12 other rates are off twentyfold, and their changes between like cases by 106%, which missed. The worst are its only two of transition metals: Ti(NMe2)4 with NH3 is ten million times too slow, for no known reason, and Fe(CO)4 with H2, which changes spin, 20,000 times too fast. Its 20 activation energies are off by 7 kJ/mol (42%), which missed. In that order CCSD(T), which lacks that Ti case, is off by 6%, 16%, elevenfold, eightfold and 21%. Four more cases have no calculated rate. Nearly all the rates are of silanes and germanes, and none is of Mo, W, Ru, Rh or Ir, nor of an exchange between centres, a silylation, an addition to an oxo or a transfer of O.", "In 47 random cases with a rate, most of them small, a separate search from other random starts gave one over ten times higher in 1 (2%), by 300,000 times, and over ten times lower in 2.", "DFT refines only the potential's lowest saddle for a stage, unless that fails. "], "molecules": {"NbBr5": {"spin": "singlet", "reacting_bonds": ["Nb–Br 2.45 Å, order 1.16"], "charges_e": ["Nb +0.61"], "dipole_D": 0.01, "symmetry_number": 6}, "AlCl3": {"spin": "singlet", "reacting_bonds": ["Al–Cl 2.07 Å, order 1.27"], "charges_e": ["Al +0.54"], "dipole_D": 0.0, "symmetry_number": 6}, "NbBr4Cl": {"spin": "singlet", "reacting_bonds": ["Nb–Cl 2.30 Å, order 1.14"], "charges_e": ["Nb +0.63"], "dipole_D": 0.11, "symmetry_number": 3}, "AlBrCl2": {"spin": "singlet", "reacting_bonds": ["Al–Br 2.22 Å, order 1.27"], "charges_e": ["Al +0.51"], "dipole_D": 0.16, "symmetry_number": 2}}, "reaction_enthalpy_at_298_K_kJ_mol": {"ωB97M-V": -0.1, "PW6B95-D3(BJ)": 2.9, "PBE0-D3(BJ)": 1.6, "r²SCAN-D4": 0.9, "CCSD(T)": 3.3, "range": "3.4 kJ/mol, of values near zero", "signs": "too near zero to tell"}, "of_which_zero_point_kJ_mol": 0.2, "reaction_entropy_at_298_K_J_mol_K": 16.1, "ωB97M-V_reaction_free_energy_at_1_bar_kJ_mol": {"100 °C": -6.2, "200 °C": -7.9, "300 °C": -9.7, "400 °C": -11.5}, "paths": [{"whole_spin": "singlet", "tries": 192, "path": "The lowest that one search found. A lower one may exist.", "another_search": "Those tries were in two searches, and the other's path is 0.7 powers of ten slower at 300 °C in ωB97M-V.", "stages": [{"no_barrier": "On the potential the free reactants can fall together into an intermediate with both the old and the new bonds with no barrier. ωB97X-D3(BJ) single points at 24 places on that approach, from +1 to -131 kJ/mol over those molecules in their lowest spins, show none over 4 kJ/mol, though one between two of them wouldn't show, and that functional and basis tend to bind more than ωB97M-V does."}, {"no_barrier": "On the potential the free products can fall together into an intermediate with both the old and the new bonds with no barrier. ωB97X-D3(BJ) single points at 17 places on that approach, from +1 to -135 kJ/mol over those molecules in their lowest spins, show none over 4 kJ/mol, though one between two of them wouldn't show, and that functional and basis tend to bind more than ωB97M-V does."}], "lowest_complexes_found": [{"what": "an intermediate with both the old and the new bonds", "enthalpy_over_the_free_reactants_at_298_K_kJ_mol": {"ωB97M-V": -95.1, "PW6B95-D3(BJ)": -101.5, "PBE0-D3(BJ)": -97.1, "r²SCAN-D4": -86.6, "range": "14.9 kJ/mol, 16% of their mean size", "signs": "agree"}, "entropy_at_298_K_J_mol_K": -168.4, "parting": ["Nb–Br 2.73 Å, order 0.61", "Al–Cl 2.22 Å, order 0.74"], "forming": ["Nb–Cl 2.61 Å, order 0.58", "Al–Br 2.37 Å, order 0.71"], "charge_on_the_first_reactants_atoms_e": 0.19}, {"what": "the reactants' complex", "enthalpy_over_the_free_reactants_at_298_K_kJ_mol": {"ωB97M-V": -58.6, "PW6B95-D3(BJ)": -63.1, "PBE0-D3(BJ)": -61.5, "r²SCAN-D4": -53.8, "range": "9.3 kJ/mol, 16% of their mean size", "signs": "agree"}, "entropy_at_298_K_J_mol_K": -156.7, "parting": ["Nb–Br 2.63 Å, order 0.71", "Al–Cl 2.11 Å, order 1.11"], "forming": ["Nb–Cl 4.07 Å, order 0.03", "Al–Br 2.49 Å, order 0.56"], "charge_on_the_first_reactants_atoms_e": 0.37}]}], "rates": {"no_saddle": "The methods enter only by the reaction's free energy, so their agreement says nothing of the rate's error.", "°C": [100, 200, 300, 400], "log10_rate_constant_cm3_per_molecule_and_s": {"ωB97M-V": [-9.7, -9.7, -9.6, -9.6], "PW6B95-D3(BJ)": [-9.8, -9.7, -9.7, -9.6], "PBE0-D3(BJ)": [-9.8, -9.7, -9.7, -9.6], "r²SCAN-D4": [-9.7, -9.7, -9.6, -9.6], "CCSD(T)": [-9.8, -9.7, -9.7, -9.6], "range": [0.1, 0.0, 0.1, 0.0]}, "ωB97M-V_log10_chance_per_collision": [-0.1, -0.1, -0.1, -0.1], "ωB97M-V_limited_at_300_°C_by": "the reactants' meeting, so this is only a ceiling, and the need to line up can make the real rate far lower"}, "run_times": ["search over shapes, conformers and spins, with the learned potential OrbMol-v2, 4 runs (4 to 6 atoms): 13 to 21 s each on 4 vCPUs (AMD EPYC).", "ωB97X-D3(BJ) relaxations and vibrations, and single points in four functionals, in PySCF, 3 runs (4 to 6 atoms): 91 to 1,938 s each on 8 vCPUs (AMD EPYC).", "ωB97X-D3(BJ) relaxations and vibrations, and single points in four functionals, in PySCF (4 atoms): 68 s on 4 vCPUs (AMD EPYC).", "search for a reaction's path, with the learned potential OrbMol-v2, 2 runs (10 atoms): 188 to 214 s each on 16 vCPUs (AMD EPYC, Intel Xeon).", "ωB97X-D3(BJ) saddle search and vibrations, and single points in four functionals, in PySCF (10 atoms): 7,748 s on 32 vCPUs (Intel Xeon).", "ωB97X-D3(BJ) single points along a path, in PySCF, 3 runs (10 atoms): 950 to 1,277 s each on 32 vCPUs (AMD EPYC).", "ωB97X-D3(BJ) relaxation of a complex, its vibrations, and single points in four functionals, in PySCF, 4 runs (10 atoms): 2,250 to 3,456 s each on 32 vCPUs (AMD EPYC, Intel Xeon).", "CCSD(T) in a triple-zeta basis, and MP2 in that and a quadruple-zeta one, in PySCF (6 atoms): 1,318 s on 32 vCPUs (AMD EPYC).", "CCSD(T) in a triple-zeta basis, and MP2 in that and a quadruple-zeta one, in PySCF (4 atoms): 81 s on 4 vCPUs (AMD EPYC).", "CCSD(T) in a triple-zeta basis, and MP2 in that and a quadruple-zeta one, in PySCF (6 atoms): 2,102 s on 16 vCPUs (AMD EPYC).", "CCSD(T) in a triple-zeta basis, and MP2 in that and a quadruple-zeta one, in PySCF (4 atoms): 89 s on 8 vCPUs (AMD EPYC)."]}